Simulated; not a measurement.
{"series": "incorporation of an adatom, as the dopant changes (crystal: Si; face: (001)-2×1; cover: none; strain: strained by −3.0% in its plane)", "what_changes": "the dopant", "about": "These values are gathered from the members' own records, and the series may have further members that aren't given here. A pair of members is compared in the methods that have both. The methods disagree on it if two put it in opposite orders, each by more than any stated margin, and it's otherwise too close to tell if one is within that margin. Signs are counted likewise. A percentage is null where the mean size is within the margin. Agreement between methods doesn't show that they're right.", "quantities": [{"quantity": "the incorporation energy, in eV", "methods_and_checks": ["Plane-wave PAW DFT on slabs in the DFT code, with no zero-point terms. A learned potential proposed the structures, r²SCAN+rVV10 converged them, and any other method is a single point on those. This sort of energy hasn't been checked against measurements. RPBE has no dispersion term, so can put a state that dispersion binds, as it does a large adsorbed molecule, far too high. The methods' agreement is therefore also counted without it."], "members": [{"member": "Al", "note": "Its own record lists a doubt.", "r²SCAN+rVV10": -0.07, "HSE06-D3(BJ)": 0.0, "rev-vdW-DF2": 0.08, "RPBE": 0.04}, {"member": "As", "r²SCAN+rVV10": -0.47, "HSE06-D3(BJ)": -0.45, "rev-vdW-DF2": -0.42, "RPBE": -0.39}, {"member": "Bi", "r²SCAN+rVV10": -0.17, "HSE06-D3(BJ)": -0.25, "rev-vdW-DF2": -0.18, "RPBE": 0.04}, {"member": "C", "r²SCAN+rVV10": -0.74, "HSE06-D3(BJ)": -0.75, "rev-vdW-DF2": -0.68, "RPBE": -0.65}, {"member": "Ga", "r²SCAN+rVV10": 0.17, "HSE06-D3(BJ)": 0.23, "rev-vdW-DF2": 0.36, "RPBE": 0.43}, {"member": "Ge", "r²SCAN+rVV10": 0.05, "HSE06-D3(BJ)": 0.07, "rev-vdW-DF2": 0.08, "RPBE": 0.09}, {"member": "In", "note": "Its own record lists a doubt.", "r²SCAN+rVV10": 0.83, "HSE06-D3(BJ)": 0.97, "rev-vdW-DF2": 0.96, "RPBE": 1.04}, {"member": "N", "r²SCAN+rVV10": -0.94, "HSE06-D3(BJ)": -0.88, "rev-vdW-DF2": -0.88, "RPBE": -0.86}, {"member": "P", "r²SCAN+rVV10": -0.5, "HSE06-D3(BJ)": -0.47, "rev-vdW-DF2": -0.46, "RPBE": -0.43}, {"member": "Pb", "r²SCAN+rVV10": 0.42, "HSE06-D3(BJ)": 0.41, "rev-vdW-DF2": 0.42, "RPBE": 0.47}, {"member": "S", "r²SCAN+rVV10": 0.21, "HSE06-D3(BJ)": 0.23, "rev-vdW-DF2": 0.08, "RPBE": 0.22}, {"member": "Sn", "r²SCAN+rVV10": 0.25, "HSE06-D3(BJ)": 0.3, "rev-vdW-DF2": 0.28, "RPBE": 0.31}, {"member": "Te", "r²SCAN+rVV10": 0.26, "HSE06-D3(BJ)": 0.19, "rev-vdW-DF2": 0.16, "RPBE": 0.33}], "agreement": {"margin": 0.03, "all methods but RPBE": {"on_each_member's_sign": {"agree": 12, "disagree": 1}, "on_each_pair's_order": {"agree": 69, "disagree": 4, "too_close_to_tell": 5}}, "all methods": {"on_each_member's_sign": {"agree": 11, "disagree": 2}, "on_each_pair's_order": {"agree": 68, "disagree": 4, "too_close_to_tell": 6}}, "HSE06-D3(BJ) against r²SCAN+rVV10": {"on_each_member's_sign": {"agree": 12, "disagree": 0, "too_close_to_tell": 1}, "on_each_pair's_order": {"agree": 73, "disagree": 2, "too_close_to_tell": 3}, "mean_difference": 0.0231, "mean_absolute_difference_as_percent_of_the_mean_size": 12.6, "mean_absolute_difference_in_changes_between_members_as_percent_of_their_mean_size": 11.4}, "rev-vdW-DF2 against r²SCAN+rVV10": {"on_each_member's_sign": {"agree": 12, "disagree": 1}, "on_each_pair's_order": {"agree": 70, "disagree": 3, "too_close_to_tell": 5}, "mean_difference": 0.0385, "mean_absolute_difference_as_percent_of_the_mean_size": 19.3, "mean_absolute_difference_in_changes_between_members_as_percent_of_their_mean_size": 17.6}, "RPBE against r²SCAN+rVV10": {"on_each_member's_sign": {"agree": 11, "disagree": 2}, "on_each_pair's_order": {"agree": 72, "disagree": 3, "too_close_to_tell": 3}, "mean_difference": 0.103, "mean_absolute_difference_as_percent_of_the_mean_size": 26.4, "mean_absolute_difference_in_changes_between_members_as_percent_of_their_mean_size": 14.1}}}]}